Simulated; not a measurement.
{"reaction": "HfCl4 + SiHCl → Hf(SiHCl2)Cl3", "what": "Insertion in the gas: SiHCl inserts into the Hf–Cl bond.", "about": "One reaction of two uncharged molecules in the gas. The first is a precursor for atomic layer or chemical vapour deposition, a fragment of one or the product of its earlier exchanges, and the other a co-reactant, etchant, by-product or radical that it may meet. Such reactions run where doses overlap, and are only analogues of those on a surface. The reaction was listed by rule, so the same pair may react faster in another way, and its molecules may never have been made. Each is taken as a monomer, though some, such as BH3 and many of Al's, dimerise. Formulas show which atoms are joined, and no multiple bonds.", "method": {"program": "PySCF 2.15.1, in Gaussian basis sets with density fitting. Elements beyond Kr have scalar-relativistic core potentials, and lighter ones no relativity.", "search": "The learned potential OrbMol-v2 searched each molecule's shapes, conformers and spins. It sought the path from random guesses with the bonds half made, and by drawing the free molecules together, and followed each saddle down on both sides. Isomers of one complex are taken to interconvert freely.", "structures": "The lowest few forms of each molecule and the lowest path's saddles were relaxed in ωB97X-D3(BJ), in def2-TZVP with def2-SVP on C and H. So were that path's intermediates, and the reactants' complex and the deepest one where the potential binds them by over 34 kJ/mol, in one whole spin. That functional also gave the harmonic vibrations (by finite differences), the dipoles, the Mayer bond orders and the Hirshfeld charges, whose free atoms are spherical, spin-restricted Hartree–Fock ones.", "energies": "Single points on those structures in def2-TZVPD, with no counterpoise correction. ωB97M-V is the main method, and each molecule has the spin that is lowest in it. Open shells are unrestricted, and so is a singlet saddle, pair's complex or molecule with a partly filled d shell, where ωB97X-D3(BJ) finds that lower. Those states were tested for stability only in that functional, from which the others start. The d⁰ molecules of Cr, Ru and Os were tested too, unless a doubt says otherwise, but are taken as open shells only where all four functionals prefer that by 8 kJ/mol or more, since exact exchange favours it. Other singlet molecules are restricted and untested. r²SCAN has no exact exchange, and usually puts barriers too low. Spin–orbit coupling is left out, but for the levels of free O, OH and halogen atoms, which are from separate first-order PBE0 runs in our DFT code.", "CCSD(T)": "On restricted Hartree–Fock orbitals with a frozen core, in def2-TZVPP, plus MP2's change on going to def2-QZVPP. It isn't extrapolated to a complete basis. Transition metals' outer s and p shells, and the d shells of Ga to Br and In to I, are correlated in these valence bases with no counterpoise correction, which overbinds their saddles and complexes (by up to 26 kJ/mol, or 39%, in a few tests in MP2).", "thermal_terms": "Ideal gases at 1 bar, of rigid rotors with unscaled harmonic vibrations, each in one conformer. The entropy of modes under about 100 cm⁻¹ is damped by Grimme's formula. All the methods share these terms.", "rates": "Transition-state theory from the free reactants over each saddle, with Eckart's tunnelling. That is in series with their meeting, as hard spheres 5 Å across, and with the products' parting, by detailed balance with such a meeting (or for a single product, with its falling apart at kT/h). They're forward rates, in the limit of high pressure, with any complex in a steady state. An error of 10 kJ/mol changes one eightfold at 300 °C. The shared entropies' error can be tenfold too, and isn't in the spread."}, "known_errors": ["Against measurements on small molecules, ωB97M-V missed three of our five marks. Its reaction enthalpies are off by 7 kJ/mol on average (8%) in 27 cases with no transition metal, which passed, and by 20 (24%) in 14 with one, which missed. Its 16 rates of abstraction are off threefold on average, which passed. Its 12 other rates are off twentyfold, and their changes between like cases by 106%, which missed. The worst are its only two of transition metals: Ti(NMe2)4 with NH3 is ten million times too slow, for no known reason, and Fe(CO)4 with H2, which changes spin, 20,000 times too fast. Its 20 activation energies are off by 7 kJ/mol (42%), which missed. In that order CCSD(T), which lacks that Ti case, is off by 6%, 16%, elevenfold, eightfold and 21%. Four more cases have no calculated rate. Nearly all the rates are of silanes and germanes, and none is of Mo, W, Ru, Rh or Ir, nor of an exchange between centres, a silylation, an addition to an oxo or a transfer of O.", "In 47 random cases with a rate, most of them small, a separate search from other random starts gave one over ten times higher in 1 (2%), by 300,000 times, and over ten times lower in 2.", "DFT refines only the potential's lowest saddle for a stage, unless that fails. "], "molecules": {"HfCl4": {"spin": "singlet", "reacting_bonds": ["Hf–Cl 2.31 Å, order 1.17"], "charges_e": ["Hf +0.66"], "dipole_D": 0.0, "symmetry_number": 12}, "SiHCl": {"spin": "singlet", "dipole_D": 1.05, "symmetry_number": 1}, "Hf(SiHCl2)Cl3": {"spin": "singlet", "reacting_bonds": ["Hf–Si 2.65 Å, order 0.78", "Si–Cl 2.19 Å, order 0.85"], "charges_e": ["Hf +0.53", "Si +0.20"], "dipole_D": 1.98, "symmetry_number": 1}}, "the_parted_bond_in_the_product": "Hf–Cl 2.66 Å, order 0.42", "reaction_enthalpy_at_298_K_kJ_mol": {"ωB97M-V": -81.1, "PW6B95-D3(BJ)": -93.1, "PBE0-D3(BJ)": -102.7, "r²SCAN-D4": -101.0, "CCSD(T)": -82.4, "range": "21.6 kJ/mol, 23% of their mean size", "signs": "agree"}, "of_which_zero_point_kJ_mol": 9.4, "reaction_entropy_at_298_K_J_mol_K": -150.4, "ωB97M-V_reaction_free_energy_at_1_bar_kJ_mol": {"100 °C": -24.3, "200 °C": -8.3, "300 °C": 7.6, "400 °C": 23.4}, "paths": [{"whole_spin": "singlet", "tries": 64, "path": "The lowest found. A lower one may exist.", "stages": [{"no_barrier": "On the potential the free reactants can fall together into the product with no barrier. ωB97X-D3(BJ) single points at 23 places on that approach, from +1 to -130 kJ/mol over those molecules in their lowest spins, show none over 4 kJ/mol, though one between two of them wouldn't show, and that functional and basis tend to bind more than ωB97M-V does."}], "lowest_complexes_found": [{"what": "an intermediate with both the old and the new bonds, off the path that was found", "enthalpy_over_the_free_reactants_at_298_K_kJ_mol": {"ωB97M-V": -102.0, "PW6B95-D3(BJ)": -112.1, "PBE0-D3(BJ)": -108.6, "r²SCAN-D4": -105.6, "range": "10.1 kJ/mol, 9% of their mean size", "signs": "agree"}, "entropy_at_298_K_J_mol_K": -166.7, "parting": ["Hf–Cl 2.62 Å, order 0.44"], "forming": ["Hf–Si 2.99 Å, order 0.21", "Si–Cl 2.23 Å, order 0.83"], "other_bonds_between_the_two": ["Hf–H 2.12 Å, order 0.25", "Hf–Cl 2.62 Å, order 0.44"], "charge_on_the_first_reactants_atoms_e": -0.09}]}], "rates": {"no_saddle": "The methods enter only by the reaction's free energy, so their agreement says nothing of the rate's error.", "°C": [100, 200, 300, 400], "log10_rate_constant_cm3_per_molecule_and_s": {"hard spheres": [-9.5, -9.5, -9.4, -9.4]}, "ωB97M-V_log10_chance_per_collision": [0.0, 0.0, 0.0, 0.0], "ωB97M-V_limited_at_300_°C_by": "the reactants' meeting, so this is only a ceiling, and the need to line up can make the real rate far lower"}, "doubts": ["A single product has to lose its energy in collisions, so at a reactor's low pressure the rate can be far lower, or the product may fall apart in another way."], "notes_on_the_results": {"doubts": ["In the product the parted bond is only 0.35 Å longer than it was, so some of it remains, as a bridge or as in a σ complex."]}, "run_times": ["search over shapes, conformers and spins, with the learned potential OrbMol-v2, 3 runs (3 to 8 atoms): 14 to 28 s each on 4 vCPUs (AMD EPYC).", "ωB97X-D3(BJ) relaxations and vibrations, and single points in four functionals, in PySCF, 2 runs (5 to 8 atoms): 181 to 940 s each on 8 vCPUs (AMD EPYC).", "ωB97X-D3(BJ) relaxations and vibrations, and single points in four functionals, in PySCF (3 atoms): 33 s on 4 vCPUs (AMD EPYC).", "search for a reaction's path, with the learned potential OrbMol-v2 (8 atoms): 135 s on 16 vCPUs (AMD EPYC).", "ωB97X-D3(BJ) single points along a path, in PySCF (8 atoms): 324 s on 8 vCPUs (AMD EPYC).", "ωB97X-D3(BJ) relaxation of a complex, its vibrations, and single points in four functionals, in PySCF (8 atoms): 755 s on 8 vCPUs (AMD EPYC).", "CCSD(T) in a triple-zeta basis, and MP2 in that and a quadruple-zeta one, in PySCF (5 atoms): 256 s on 8 vCPUs (AMD EPYC).", "CCSD(T) in a triple-zeta basis, and MP2 in that and a quadruple-zeta one, in PySCF (3 atoms): 40 s on 4 vCPUs (AMD EPYC).", "CCSD(T) in a triple-zeta basis, and MP2 in that and a quadruple-zeta one, in PySCF (8 atoms): 1,155 s on 16 vCPUs (AMD EPYC)."]}